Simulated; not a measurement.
{"formula": "Ca2Ni7InP3", "space_group": "I-4m2", "property": "magnetic ground state among collinear orders", "method": {"name": "r²SCAN", "program": "dft", "known_error": "On metals of V to Ni other than oxides and halides in our tests, it told rightly whether a magnet has a net moment or is an antiferromagnet in 82 of 96, made strong magnets' net moments 14% too large on average, and gave moments to 13 of 22 that have no magnetic order. Its competing phases and elements may have used any of our builds. Put on one zero, their energies agreed within 0.13 meV per atom in nine of ten, but about one magnetic run in fifty ended in another state."}, "notes": ["The moments are spins alone, and a site's is that within a sphere whose radius is about 0.4 of its atom's shortest bond.", "A label such as Ni1 counts that element's sites, in the structure's order.", "Plain r²SCAN's moments in the antiferromagnetic metals that we tested were about right where the measured ones are large, but 1 to 2 μB too high where those are about 2 μB or less. Plain r²SCAN also gives moments, small or large, to many metals that have no magnetic order."], "caution": "Some of these results are doubtful; see the notes after them.", "structure": {"cell": {"a": 3.884, "c": 24.498}, "sites": [["Ca", "4e", 0, 0, 0.3365], ["Ni", "2a", 0, 0, 0], ["Ni", "4e", 0, 0, 0.2095], ["Ni", "4f", 0, 0.5, 0.0707], ["Ni", "4f", 0, 0.5, 0.5714], ["In", "2b", 0, 0, 0.5], ["P", "2c", 0, 0.5, 0.25], ["P", "4e", 0, 0, 0.1181]], "relaxed_in": "r²SCAN", "starting_structure": "a guess, made by putting other elements into a structure that a learned potential had relaxed, and scaling its cell"}, "values": {"magnetic_order": "antiferromagnetic", "kind_of_order_is_decided_in_this_method": false, "net_moment_μB_per_formula_unit": 0.0, "site_moments_μB": {"Ni1": [0.05, -0.05], "Ni3": [0.13, -0.13], "Ni4": [0.13, -0.13]}, "list_of_orders": [{"order": "parallel spins", "energy_meV_per_magnetic_atom": -1.8}, {"order": "the ground state's order (spins opposed in none of the Ni3–Ni4 pairs at 3.48 Å and all of the Ni4–Ni4 pairs at 8.75 Å)", "energy_meV_per_magnetic_atom": -1.6}, {"order": "spins opposed in all of the Ni3–Ni4 pairs at 3.48 Å and all of the Ni4–Ni4 pairs at 8.75 Å", "energy_meV_per_magnetic_atom": -0.9}, {"order": "no moments", "energy_meV_per_magnetic_atom": 0}]}, "ground_state": {"method": "r²SCAN", "program": "dft", "energy_above_hull_meV_per_atom": 10}, "notes_on_the_results": {"notes": ["By their coarse meshes of k-points, the list's energies can be several meV off.", "The magnetic order is undecided, since the lowest states are too close to rank with confidence. One of them has a net moment of 0.4 μB per formula unit, and the values are for another. Spins are parallel out to 8.68 Å, and opposed in all of the Ni4–Ni4 pairs at 8.75 Å and in all of the Ni3–Ni3 pairs at 8.78 Å. The spins form (001) layers 3.5 to 8.8 Å apart, two up and two down. Only some starts reach its moments, and DFT often gives such a metal moments that the real one lacks, so this one's may not be real.", "This is the lowest state found from 16 collinear starts. The list's distances and energies, per magnetic atom, are from rougher runs with fewer k-points, on the structure relaxed from parallel spins. With the full k-points, and relaxed only where that promised a gain, this state lies 0.4 meV per magnetic atom below the state without moments. Relaxing this order promised next to no gain, so its structure is the one to which the parallel start relaxed. The atoms that count as magnetic here are 4/7 of the Ni."]}}